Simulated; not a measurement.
{"series": "Wet etching by HF₂⁻, with no further water molecules: Si–OSi(OH)₃, with OH or F on the centre", "what_changes": "the number of F groups on the centre", "about": "These values are gathered from the members' own records, and the series may have further members that aren't given here. A pair of members is compared in the methods that have both. The methods disagree on it if two put it in opposite orders, each by more than any stated margin, and it's otherwise too close to tell if one is within that margin. Signs are counted likewise. A percentage is null where the mean size is within the margin. Agreement between methods doesn't show that they're right.", "quantities": [{"quantity": "the free-energy barrier at 25 °C, in kJ/mol, as the largest rise from the separate reactants, their complex or an intermediate", "methods_and_checks": ["Each cluster is a free molecule, whose name gives the bond that breaks after a dash, or as atoms 1 and 2 of its SMILES, and one step's rate isn't a film's etch rate. The functionals' values are def2-TZVPD single points by PySCF 2.15.1, in SMD water unless another continuum is named, on B3LYP-D4's structures, which a learned potential proposed, and with B3LYP-D4's vibrations. Any CCSD(T) is Psi4 1.11's DLPNO, with MP2's correction to the basis limit and ωB97M-V's solvation. The separate reactants are the cluster alone, and the etchant with its waters, each at 1 mol/L but for water, which is pure. Every method's barrier is along the path whose top is the lowest found by ωB97M-V, though it may start from a minimum beside that path, and every method's highest free energy is on that same path, which needn't be the lowest by the other methods. These calculations missed their check against measurements. ωB97M-V's barriers are 13 kJ/mol (17%) off on average for molecules in water, and order 49 of 53 clearly different pairs rightly, but its differences are about as far off as the measured ones are large. Against films' etch rates it's 27 kJ/mol (30%) off for Si, Ge and their compounds, and 44 (54%) too low for metals' oxides. It orders only 24 of 35 clear pairs of films rightly, and wrongly makes nitride faster than silica in dilute HF, and Ge slower than Si in H₂O₂.", "The continuum alone hydrates a small ion too weakly, so with few waters the separate reactants lie too high, by tens of kJ/mol where there are none, and the levels above them are too low. The barrier can still be much higher, with so little water to carry a proton or hydrate the group that leaves."], "members": [{"member": "Si(OH)₃–OSi(OH)₃", "note": "Associative.", "ωB97M-V": 43.9, "PBE0-D3(BJ)": 47.6, "r²SCAN-D4": 46.0, "LC-ωPBE-D3(BJ)": 45.7, "CCSD(T)": 40.9, "ωB97M-V in C-PCM": 43.7}, {"member": "Si(OH)₂F–OSi(OH)₃", "note": "Associative.", "ωB97M-V": 37.7, "PBE0-D3(BJ)": 42.5, "r²SCAN-D4": 37.3, "LC-ωPBE-D3(BJ)": 40.1, "CCSD(T)": 39.4, "ωB97M-V in C-PCM": 37.4}, {"member": "SiF₃–OSi(OH)₃", "note": "Associative.", "ωB97M-V": 55.4, "PBE0-D3(BJ)": 60.5, "r²SCAN-D4": 49.7, "LC-ωPBE-D3(BJ)": 57.8, "CCSD(T)": 66.4, "ωB97M-V in C-PCM": 59.7}], "agreement": {"margin": 4.0, "all methods": {"on_each_member's_sign": {"agree": 3, "disagree": 0}, "on_each_pair's_order": {"agree": 1, "disagree": 0, "too_close_to_tell": 2}}, "PBE0-D3(BJ) against ωB97M-V": {"on_each_member's_sign": {"agree": 3, "disagree": 0}, "on_each_pair's_order": {"agree": 3, "disagree": 0}, "mean_difference": 4.53, "mean_absolute_difference_as_percent_of_the_mean_size": 9.9, "mean_absolute_difference_in_changes_between_members_as_percent_of_their_mean_size": 7.9}, "r²SCAN-D4 against ωB97M-V": {"on_each_member's_sign": {"agree": 3, "disagree": 0}, "on_each_pair's_order": {"agree": 2, "disagree": 0, "too_close_to_tell": 1}, "mean_difference": -1.33, "mean_absolute_difference_as_percent_of_the_mean_size": 6.0, "mean_absolute_difference_in_changes_between_members_as_percent_of_their_mean_size": 44.1}, "LC-ωPBE-D3(BJ) against ωB97M-V": {"on_each_member's_sign": {"agree": 3, "disagree": 0}, "on_each_pair's_order": {"agree": 3, "disagree": 0}, "mean_difference": 2.2, "mean_absolute_difference_as_percent_of_the_mean_size": 4.8, "mean_absolute_difference_in_changes_between_members_as_percent_of_their_mean_size": 3.4}, "CCSD(T) against ωB97M-V": {"on_each_member's_sign": {"agree": 3, "disagree": 0}, "on_each_pair's_order": {"agree": 2, "disagree": 0, "too_close_to_tell": 1}, "mean_difference": 3.23, "mean_absolute_difference_as_percent_of_the_mean_size": 11.5, "mean_absolute_difference_in_changes_between_members_as_percent_of_their_mean_size": 79.1}, "ωB97M-V in C-PCM against ωB97M-V": {"on_each_member's_sign": {"agree": 3, "disagree": 0}, "on_each_pair's_order": {"agree": 3, "disagree": 0}, "mean_difference": 1.27, "mean_absolute_difference_as_percent_of_the_mean_size": 3.5, "mean_absolute_difference_in_changes_between_members_as_percent_of_their_mean_size": 26.0}}}, {"quantity": "the path's highest free energy above the separate reactants at 25 °C, in kJ/mol", "methods_and_checks": ["Each cluster is a free molecule, whose name gives the bond that breaks after a dash, or as atoms 1 and 2 of its SMILES, and one step's rate isn't a film's etch rate. The functionals' values are def2-TZVPD single points by PySCF 2.15.1, in SMD water unless another continuum is named, on B3LYP-D4's structures, which a learned potential proposed, and with B3LYP-D4's vibrations. Any CCSD(T) is Psi4 1.11's DLPNO, with MP2's correction to the basis limit and ωB97M-V's solvation. The separate reactants are the cluster alone, and the etchant with its waters, each at 1 mol/L but for water, which is pure. Every method's barrier is along the path whose top is the lowest found by ωB97M-V, though it may start from a minimum beside that path, and every method's highest free energy is on that same path, which needn't be the lowest by the other methods. These calculations missed their check against measurements. ωB97M-V's barriers are 13 kJ/mol (17%) off on average for molecules in water, and order 49 of 53 clearly different pairs rightly, but its differences are about as far off as the measured ones are large. Against films' etch rates it's 27 kJ/mol (30%) off for Si, Ge and their compounds, and 44 (54%) too low for metals' oxides. It orders only 24 of 35 clear pairs of films rightly, and wrongly makes nitride faster than silica in dilute HF, and Ge slower than Si in H₂O₂.", "The continuum alone hydrates a small ion too weakly, so with few waters the separate reactants lie too high, by tens of kJ/mol where there are none, and the levels above them are too low. The barrier can still be much higher, with so little water to carry a proton or hydrate the group that leaves."], "members": [{"member": "Si(OH)₃–OSi(OH)₃", "ωB97M-V": 23.3, "PBE0-D3(BJ)": 27.9, "r²SCAN-D4": 16.1, "LC-ωPBE-D3(BJ)": 34.2, "CCSD(T)": 22.8, "ωB97M-V in C-PCM": 25.2}, {"member": "Si(OH)₂F–OSi(OH)₃", "ωB97M-V": 20.9, "PBE0-D3(BJ)": 25.2, "r²SCAN-D4": 12.6, "LC-ωPBE-D3(BJ)": 31.3, "CCSD(T)": 22.8, "ωB97M-V in C-PCM": 21.8}, {"member": "SiF₃–OSi(OH)₃", "ωB97M-V": 22.6, "PBE0-D3(BJ)": 34.0, "r²SCAN-D4": 17.9, "LC-ωPBE-D3(BJ)": 32.7, "CCSD(T)": 33.5, "ωB97M-V in C-PCM": 27.7}], "agreement": {"margin": 4.0, "all methods": {"on_each_member's_sign": {"agree": 3, "disagree": 0}, "on_each_pair's_order": {"agree": 0, "disagree": 0, "too_close_to_tell": 3}}, "PBE0-D3(BJ) against ωB97M-V": {"on_each_member's_sign": {"agree": 3, "disagree": 0}, "on_each_pair's_order": {"agree": 0, "disagree": 0, "too_close_to_tell": 3}, "mean_difference": 6.77, "mean_absolute_difference_as_percent_of_the_mean_size": 30.4, "mean_absolute_difference_in_changes_between_members_as_percent_of_their_mean_size": null}, "r²SCAN-D4 against ωB97M-V": {"on_each_member's_sign": {"agree": 3, "disagree": 0}, "on_each_pair's_order": {"agree": 0, "disagree": 0, "too_close_to_tell": 3}, "mean_difference": -6.73, "mean_absolute_difference_as_percent_of_the_mean_size": 30.2, "mean_absolute_difference_in_changes_between_members_as_percent_of_their_mean_size": null}, "LC-ωPBE-D3(BJ) against ωB97M-V": {"on_each_member's_sign": {"agree": 3, "disagree": 0}, "on_each_pair's_order": {"agree": 0, "disagree": 0, "too_close_to_tell": 3}, "mean_difference": 10.5, "mean_absolute_difference_as_percent_of_the_mean_size": 47.0, "mean_absolute_difference_in_changes_between_members_as_percent_of_their_mean_size": null}, "CCSD(T) against ωB97M-V": {"on_each_member's_sign": {"agree": 3, "disagree": 0}, "on_each_pair's_order": {"agree": 0, "disagree": 0, "too_close_to_tell": 3}, "mean_difference": 4.1, "mean_absolute_difference_as_percent_of_the_mean_size": 19.9, "mean_absolute_difference_in_changes_between_members_as_percent_of_their_mean_size": null}, "ωB97M-V in C-PCM against ωB97M-V": {"on_each_member's_sign": {"agree": 3, "disagree": 0}, "on_each_pair's_order": {"agree": 0, "disagree": 0, "too_close_to_tell": 3}, "mean_difference": 2.63, "mean_absolute_difference_as_percent_of_the_mean_size": 11.8, "mean_absolute_difference_in_changes_between_members_as_percent_of_their_mean_size": null}}}]}